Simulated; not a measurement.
{"formula": "Au(AsF6)2", "space_group": "P-1", "property": "phonon spectrum", "method": {"name": "harmonic phonons by finite displacements in r²SCAN+rVV10", "program": "The DFT code for the forces and phonopy 4.13 for the interpolation, with our own scripts for the force constants and sums", "known_error": "In our tests of r²SCAN on magnetic insulators, mostly with a U, the highest optical frequency at Γ, without any longitudinal shift, was typically 1% from the measured one and at worst 35% (17 crystals), and the entropy, which lacks the spins' part, up to 22% too low (4)."}, "notes": ["The force constants are from frozen waves at 8 distinct wavevectors, on a superlattice that is at least 10 Å across.", "The LO–TO splitting is from Born charges and ε∞ found by perturbation theory with PBEsol+U, on the crystal as relaxed in PBEsol+U, with a U of 2.5 eV on Au, so the longitudinal modes and the highest frequency are less sure than the rest.", "The optical frequencies at Γ are without the shift of the longitudinal modes.", "The sums over the modes are given whether or not the crystal survives to each temperature, and leave out anharmonicity, thermal expansion and the spins' part.", "An instability between the calculated wavevectors could be missed, as could a weak one to a uniform strain.", "The Debye temperature is that of a Debye spectrum with the same mean frequency, and can lie far from the usual one, which rests on the sound waves.", "Wavevectors q are in the reciprocal axes of the conventional cell.", "The values leave out spin–orbit coupling.", "The remaining notes are on the crystal's structure and ground state.", "Without a U, the gap in r²SCAN+rVV10 of a compound with moments on an open d shell can be several times too narrow.", "With spin–orbit coupling a gap in r²SCAN+rVV10 is usually too narrow, so it needn't be nearer the real one than the gap without.", "r²SCAN+rVV10 can choose the wrong magnetic order, or give one to a crystal that really has none."], "caution": "Some of these results are doubtful; see the notes after them.", "structure": {"cell": {"a": 5.063, "b": 5.093, "c": 8.303, "alpha": 76.29, "beta": 88.09, "gamma": 69.66}, "sites": [["Au", "1a", 0, 0, 0], ["As", "2i", 0.2457, 0.5325, 0.7307], ["F", "2i", 0.103, 0.2685, 0.2621], ["F", "2i", 0.1764, 0.2999, 0.6371], ["F", "2i", 0.2129, 0.2997, 0.9349], ["F", "2i", 0.2948, 0.7603, 0.5586], ["F", "2i", 0.3173, 0.744, 0.8645], ["F", "2i", 0.4003, 0.6683, 0.2375]], "relaxed_in": "r²SCAN+rVV10", "starting_structure": "a guess, made by putting other elements into another crystal's structure, and relaxing or resizing it with learned potentials"}, "values": {"has_imaginary_modes": null, "highest_frequency_cm-1": 782, "optical_frequencies_at_gamma_cm-1": [62, 62, 72, 86, 87, 93, 96, 101, 122, 159, 167, 179, 226, 226, 250, 255, 258, 276, 309, 324, 338, 345, 354, 357, 357, 364, 401, 401, 412, 421, 426, 452, 519, 520, 648, 659, 721, 722, 727, 731, 748, 763], "highest_longitudinal_frequency_at_gamma_cm-1": 782, "frequencies_at_zone_boundary_cm-1": {"q = (0, 0, 1/2)": [16, 27, 42, 47, 55, 77, 84, 87, 91, 99, 107, 117, 157, 161, 188, 222, 230, 254, 257, 259, 271, 310, 329, 348, 349, 356, 357, 364, 372, 401, 411, 420, 420, 427, 454, 520, 535, 657, 662, 722, 722, 730, 731, 764, 771], "q = (1/2, 0, 1/2)": [26, 39, 51, 54, 67, 69, 77, 82, 84, 88, 109, 111, 162, 165, 188, 223, 234, 250, 256, 262, 272, 311, 329, 342, 348, 348, 351, 369, 372, 386, 398, 410, 427, 439, 453, 506, 544, 648, 652, 726, 730, 737, 744, 754, 769], "q = (0, 1/2, 0)": [35, 53, 54, 56, 68, 74, 80, 93, 95, 101, 107, 122, 130, 155, 184, 228, 241, 241, 259, 270, 271, 330, 333, 337, 354, 356, 358, 368, 377, 387, 399, 409, 429, 455, 481, 505, 511, 642, 648, 725, 729, 735, 741, 752, 781], "q = (1/2, 0, 0)": [37, 42, 52, 62, 65, 69, 78, 80, 84, 86, 100, 117, 155, 162, 192, 228, 228, 254, 259, 260, 268, 313, 325, 341, 348, 350, 352, 369, 373, 386, 397, 409, 428, 438, 453, 506, 543, 649, 651, 726, 732, 741, 751, 754, 759], "q = (1/2, 1/2, 0)": [37, 50, 53, 63, 64, 73, 86, 88, 91, 93, 110, 128, 141, 157, 174, 234, 239, 242, 261, 261, 274, 336, 341, 344, 346, 353, 358, 365, 372, 385, 402, 410, 425, 455, 474, 507, 515, 648, 651, 729, 731, 734, 736, 760, 763], "q = (1/2, 1/2, 1/2)": [41, 54, 55, 59, 66, 72, 81, 90, 96, 98, 100, 129, 134, 156, 181, 236, 239, 244, 257, 263, 273, 336, 338, 342, 346, 354, 357, 366, 371, 386, 400, 413, 425, 456, 471, 509, 515, 647, 652, 728, 729, 733, 741, 761, 762], "q = (0, 1/2, 1/2)": [41, 48, 53, 61, 62, 73, 76, 93, 99, 100, 104, 128, 140, 155, 174, 231, 238, 240, 261, 265, 275, 335, 337, 339, 354, 354, 362, 364, 371, 393, 399, 404, 429, 456, 484, 503, 513, 644, 646, 726, 730, 737, 746, 754, 768]}, "dispersion_cm-1": {"(ζ, 0, 0)": {"ζ = 0": [0, 0, 0, 62, 66, 72, 85, 90, 93, 98, 102, 122, 159, 167, 180, 226, 226, 250, 255, 258, 276, 309, 326, 340, 346, 353, 357, 364, 366, 401, 401, 412, 426, 431, 453, 520, 529, 649, 659, 722, 726, 731, 747, 763, 764], "ζ = 1/4*": [20, 26, 37, 59, 68, 73, 78, 85, 87, 95, 100, 121, 155, 164, 187, 226, 228, 251, 258, 258, 273, 310, 327, 342, 344, 352, 356, 366, 369, 394, 398, 410, 427, 436, 452, 510, 539, 648, 655, 726, 730, 735, 747, 757, 764], "ζ = 1/2": [37, 42, 52, 62, 65, 69, 78, 80, 84, 86, 100, 117, 155, 162, 192, 228, 228, 254, 259, 260, 268, 313, 325, 341, 348, 350, 352, 369, 373, 386, 397, 409, 428, 438, 453, 506, 543, 649, 651, 726, 732, 741, 751, 754, 759]}, "(0, ζ, 0)": {"ζ = 0": [0, 0, 0, 62, 63, 72, 85, 89, 93, 96, 102, 122, 165, 167, 179, 226, 226, 250, 256, 258, 277, 309, 335, 345, 353, 356, 357, 364, 380, 401, 403, 412, 421, 426, 487, 519, 520, 649, 659, 721, 722, 731, 736, 763, 778], "ζ = 1/4*": [23, 30, 50, 53, 68, 72, 80, 86, 93, 97, 106, 126, 146, 166, 179, 226, 235, 245, 259, 265, 273, 320, 335, 342, 353, 355, 360, 366, 379, 391, 401, 411, 425, 435, 495, 505, 517, 645, 654, 723, 727, 735, 736, 756, 780], "ζ = 1/2": [35, 53, 54, 56, 68, 74, 80, 93, 95, 101, 107, 122, 130, 155, 184, 228, 241, 241, 259, 270, 271, 330, 333, 337, 354, 356, 358, 368, 377, 387, 399, 409, 429, 455, 481, 505, 511, 642, 648, 725, 729, 735, 741, 752, 781]}, "(0, 0, ζ)": {"ζ = 0": [0, 0, 0, 62, 62, 72, 85, 87, 93, 97, 101, 122, 160, 167, 181, 226, 227, 250, 256, 258, 276, 309, 330, 345, 353, 357, 357, 364, 369, 401, 412, 416, 421, 426, 454, 520, 535, 659, 659, 721, 722, 731, 731, 763, 770], "ζ = 1/4*": [11, 17, 28, 53, 63, 73, 85, 88, 92, 98, 103, 120, 159, 162, 185, 223, 229, 252, 256, 258, 274, 310, 329, 346, 352, 356, 357, 364, 370, 401, 411, 418, 421, 426, 454, 520, 535, 658, 661, 722, 722, 731, 731, 764, 771], "ζ = 1/2": [16, 27, 42, 47, 55, 77, 84, 87, 91, 99, 107, 117, 157, 161, 188, 222, 230, 254, 257, 259, 271, 310, 329, 348, 349, 356, 357, 364, 372, 401, 411, 420, 420, 427, 454, 520, 535, 657, 662, 722, 722, 730, 731, 764, 771]}}, "density_of_states": {"bin_width_cm-1": 40, "percent_of_modes": [3, 12, 10, 4, 4, 4, 9, 1, 12, 9, 7, 2, 3, 2, 0, 0, 4, 0, 11, 2]}, "mean_frequency_cm-1": 334, "mean_frequency_by_element_cm-1": {"Au": 103, "As": 338, "F": 352}, "debye_temperature_of_the_mean_frequency_K": 640, "widest_gap_cm-1": 97, "branch_groups": [{"branches": 15, "range_cm-1": [0, 192], "kinetic_energy_percent": {"F": 65, "Au": 19, "As": 16}}, {"branches": 6, "range_cm-1": [222, 277], "kinetic_energy_percent": {"F": 97}}, {"branches": 16, "range_cm-1": [308, 545], "kinetic_energy_percent": {"F": 87, "As": 12}}, {"branches": 2, "range_cm-1": [642, 662], "kinetic_energy_percent": {"F": 96}}, {"branches": 6, "range_cm-1": [721, 782], "kinetic_energy_percent": {"F": 77, "As": 23}}], "zero_point_energy_meV_per_atom": 62.1, "vibrational_free_energy_meV_per_atom": {"50 K": 61, "100 K": 58, "200 K": 45, "298 K": 24, "600 K": -77, "1000 K": -267}, "vibrational_entropy_J_per_K_mol_atoms": {"50 K": 3.5, "100 K": 8.4, "200 K": 17.1, "298 K": 24.2, "600 K": 39.3, "1000 K": 51.4}, "isochoric_heat_capacity_J_per_K_mol_atoms": {"50 K": 5.1, "100 K": 9.4, "200 K": 15.9, "298 K": 19.4, "600 K": 23.2, "1000 K": 24.3}, "isochoric_specific_heat_at_298_K_J_per_g_K": 0.507, "mean_on_site_force_constant_N_per_m": {"Au": 212, "As": 806, "F": 191}, "rms_displacement_along_one_axis_at_298_K_Å": null, "rms_displacement_along_one_axis_at_0_K_Å": null, "rms_displacement_by_axis_at_298_K_Å": null}, "ground_state": {"method": "r²SCAN+rVV10", "program": "dft", "energy_above_hull_meV_per_atom": 0, "magnetic_order": "antiferromagnetic"}, "notes_on_the_results": {"notes": ["No mode is imaginary at the wavevectors that were calculated. Between them the interpolation dips to 13i cm⁻¹ in a few modes, which is probably its own error. Calculated directly at q = (1/3, 1/6, 1/6), where it gave 11i, the lowest mode is 21 cm⁻¹.", "The zone's boundary is listed only where a wave doubles the cell. The softest mode there has 39% of its kinetic energy on Au, 37% on F and 24% on As, and moves the atoms mostly along b.", "The displacements are unsettled and may be far off, and the sums at 50 to 200 K are less sure than the rest, since they rest on the longest waves, which the interpolation makes too soft.", "A mode at Γ or on the zone's boundary is too soft, beside the calculation's noise, to be sure of its frequency or that it's real.", "The forces are those of its calculated antiferromagnetic order at 0 K.", "The dispersion's lines are in the reciprocal axes of the conventional cell, and run from Γ up to the wave that doubles the primitive cell. A point with * is interpolated, which is least sure for the lowest branches, and can make a real mode imaginary. At ζ = 0 the longitudinal modes have their shift for that direction. Here the interpolation may well make the lowest modes too soft.", "The remaining notes are on the crystal's structure and ground state.", "The ground state's band edges weren't searched for again with spin–orbit coupling, so its gap with that may be too wide."]}, "run_times": {"this_property": ["r²SCAN+rVV10 single point, 241 runs (spin-polarised): from 24 s (30 atoms, 72 k-points) to 9.5 min (180 atoms, 12 k-points) on 16 vCPUs, summing to 6.4 h.", "PBEsol+U single point, 2 runs (30 atoms, 24 k-points, spin-polarised): 9 to 12 s each on 16 vCPUs (AMD EPYC).", "PBEsol+U search for the lowest filling of the orbitals (30 atoms, 8 k-points, spin-polarised, light settings): 16 s on 4 vCPUs (AMD EPYC).", "PBEsol+U relaxation, 3 runs (30 atoms, spin-polarised): from 14 s (24 k-points, 2 steps) to 41 s (24 k-points, 14 steps) on 16 vCPUs (AMD EPYC), summing to 85 s.", "PBEsol+U single point with band energies, 2 runs (30 atoms, 90 k-points, spin-polarised): 32 s (bands at 35 k-points) and 42 s (bands at 69 k-points) on 16 vCPUs (AMD EPYC).", "PBEsol+U DFPT permittivity and Born charges with their ground state (30 atoms, 36 k-points, further k-points of its own for the field's response, spin-polarised): 2.6 min on 16 vCPUs (AMD EPYC).", "phonopy, phonon spectrum and thermal properties from given force constants (15 atoms): 7 s on 4 vCPUs (AMD EPYC).", "phonopy, phonon density of states from given force constants (15 atoms): 4 s on 4 vCPUs (AMD EPYC).", "phonopy, phonon dispersion from given force constants (15 atoms): 1 s on 4 vCPUs (AMD EPYC).", "Together these used 103 vCPU-hours."]}}